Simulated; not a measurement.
{"material": "Fm-3m NbC(100) on P2₁ HfZrO₄(001) [ferroelectric hafnia (100)]", "family": "metals on semiconductors and insulators", "design": {"substrate": "HfZrO4 P2_1", "film": "NbC", "fit": 1}, "method": "One abrupt interface between two stoichiometric slabs in vacuum, at 0 K, with the film strained to the substrate. Indices are on the axes of each space group's standard setting. Each crystal was relaxed beforehand in r²SCAN+rVV10 in VASP. The learned potential PET-MAD ranked its faces and endings, and with D3 chose the arrangement, and but for magnetic metals and some other magnets set the film's thinning and inner displacements and each slab's far face, which DFT holds as they are. r²SCAN+rVV10 in our DFT code (PAW, 480 eV, dipole correction) relaxed up to 6 Å on each side of the interface, and the same atoms of each slab alone, for up to three pairs of endings. The values are those of the pair with the highest work of separation less the cost of its two cuts, which is the potential's less what the bare slabs gain in DFT. Band edges are those of the unstrained bulk crystals in HSE06, plus any spin–orbit shift from r²SCAN in VASP, lined up by the atoms' potentials in each slab's middle, and followed to the interface along any field there.", "check_against_measurements": {"summary": "The barriers were compared with published measurements on 249 pairs, whatever face was measured and with a pair's two barriers related by its measured gap, and were 0.45 eV off for electrons and 0.53 for holes (root mean square), with the largest misses on wide gaps. Their differences between two substrates under one metal beat predicting none, though for electrons only narrowly without the gaps of over 5 eV, but those between two metals on one substrate didn't: they were 0.44 eV off against 0.38, though 70% of those measured at 0.2 eV or more had the right sign. The works were compared with those of 62 pairs, mostly from liquid drops on ceramics or glass and then raised by 28% (the median by which the solid metals' calculated surface energies exceed their liquids' measured surface tensions), and were 0.76 J/m² too high on average, most of all on nitrides, SiC and diamond, and their differences were worse than predicting none (1.04 against 0.54 J/m²). The dipole is unchecked. Where two metals' barriers were calculated to differ by 0.65 eV or more, the measured difference was typically a third of that, so a ranking of metals is the calculation's, and may not hold in real contacts. The 25 electron barriers that were calculated at 0.6 eV or less, with 1.5 eV or more for holes, were 0.5 eV too low on average. About a fifth of the library was added after this comparison: most of its magnets, ordered alloys and semimetals, every crystal of over 24 atoms, and those with Pr, Nd or a noble gas. Eleven electron barriers with those metals, seven of them Cr's, were then 0.77 eV off, or 0.43 without Cr on BN, which was 2.2 eV too low. Three more were stopped unfinished.", "properties": {"electron barrier": {"bar": "missed, with an error in a change of substrate of 0.63 eV, against a bar of 0.40 and 1.31 for predicting no change", "least_change_taken_as_resolved": "0.65 eV"}, "hole barrier": {"bar": "missed, with an error in a change of substrate of 0.80 eV, against a bar of 0.40 and 1.71 for predicting no change", "least_change_taken_as_resolved": "0.8 eV"}}, "failed": {"a barrier's change between two metals on one substrate": "an error of 0.44 eV, against a bar of 0.40 and 0.38 for predicting no change", "work of separation": "an error in a change of 1.04 J/m², against a bar of 0.45 and 0.54 for predicting no change"}}, "warnings": ["Under this face, HfZrO₄'s ordered cell has planes with unlike shares of Hf and Zr, where a random alloy's are alike. So its bare levels and the values belong to this ordering and ending, and needn't be the alloy's.", "HfZrO₄ is a small ordered cell, which stands for a crystal whose mixed atoms are usually disordered. Its gap and band edges may differ from a random one's by a few tenths of an eV.", "Nothing tests how far the two crystals would react in time, or whether this interface could be grown. Other faces, endings or oxygen contents can give very different values."], "caution": "Some of these results are doubtful; see the notes after them.", "substrate": {"formula": "HfZrO4", "space_group": "P2_1", "lattice_lengths_A": [5.039, 5.06, 5.247], "face": "(001)", "cells_in_the_ending": 1, "outer_planes_before_relaxing": "O, O at 0.5 Å, Zr at 1.1 Å, Zr at 1.4 Å (the cut goes through a plane of O₂, and leaves it partly filled, with O)", "on_the_relaxed_bare_face": "each element's outermost atom lies at a depth of 0.0 Å for O, 1.0 Å for Zr and 3.5 Å for Hf", "hse06_gap_eV": 5.72, "r2scan_rvv10_gap_without_spin_orbit_coupling_eV": 4.6, "spin_orbit_coupling_included": true, "bare_ionisation_energy_eV": 8.58, "bare_electron_affinity_eV": 2.86}, "film": {"formula": "NbC", "space_group": "Fm-3m", "lattice_lengths_A": [4.475, 4.475, 4.475], "face": "(100)", "cells_in_the_ending": 1, "outer_planes_before_relaxing": "NbC, NbC at 2.2 Å", "on_the_relaxed_bare_face": "each element's outermost atom lies at a depth of 0.0 Å for C and 0.2 Å for Nb", "note": "The lattice lengths are the unstrained crystal's, and the bare levels the strained film's.", "bare_work_function_eV": 3.68}, "fit": "5 cells of NbC(100) on 2 of HfZrO₄(001), with [01-3] along [110], in 51.0 Å² and 156 atoms; the film is strained by +1.1% and +0.7% in the plane and +0.0% along its normal", "values": {"electron_barrier_eV": 1.64, "hole_barrier_eV": 4.08, "work_of_separation_J_per_m2": 1.86, "shortest_distance_across_A": 2.1, "interface_dipole_eV": -0.82}, "standard_errors": {}, "definitions": {"electron_barrier_eV": "The substrate's conduction edge less the Fermi level.", "hole_barrier_eV": "The Fermi level less the substrate's valence edge.", "work_of_separation_J_per_m2": "The energy to part the interface into two relaxed slabs, with the film still strained.", "shortest_distance_across_A": "The shortest distance between an atom of the substrate and one of the film.", "interface_dipole_eV": "How far joining raises the film's levels against the substrate's, from where a common vacuum level puts them."}, "search": ["the learned potential PET-MAD, with D3's dispersion, relaxed 32 placings of 2 pairs of endings, and has a work of separation of 1.93 J/m² for this one", "HfZrO₄ ends, before relaxing and in one cell of its face, in O, O at 0.5 Å, Zr at 1.1 Å, Zr at 1.4 Å (the cut goes through a plane of O₂, and leaves it partly filled, with O)", "NbC ends, before relaxing and in one cell of its face, in NbC, NbC at 2.2 Å", "HfZrO₄'s indices are on its ordered cell's axes, and its (001) is the (100) face of its parent ferroelectric hafnia"], "other_endings": ["in the same DFT with HfZrO₄ ending in O, O at 0.5 Å, Hf at 1.0 Å, Hf at 1.4 Å (the cut goes through a plane of O₂, and leaves it partly filled, with O), which ranks 0.09 J/m² behind: electron barrier 1.57 eV, hole barrier 4.15 eV, dipole −0.90 eV and work of separation 1.78 J/m², with a bare ionisation energy of 8.73 eV for HfZrO₄ and Nb–O nearest across (its joined cell's furthest atom, of O, moved 2.02 Å; less sure, for a rearranged joined cell)"], "bonding": "shortest distance across 2.10 Å (Nb–O, the film's atom first); contacts within 1.17 times their covalent radii and 0.7 Å of both atoms' shortest: Nb–O 9.8 per nm² at 2.10–2.39 Å, C–Zr 5.9 per nm² at 2.32–2.60 Å", "structure": {"cell_A": [[5.039, 5.06, 0.0], [-5.039, 5.06, 0.0], [0.0, 0.0, 48.0]], "symbols": "O O Hf Hf O O O O Zr Zr O O O O Hf Hf O O O O Zr Zr O O O O Hf Hf O O O O Zr Zr O O O O Hf Hf O O O O Zr Zr O O O O Hf Hf O O O O Zr Zr O O O O Hf Hf O O O O Zr Zr O O O O Hf Hf O O O O Zr Zr O O O O Hf Hf O O O O Zr Zr O O Nb C Nb C Nb C Nb C Nb C Nb C Nb C Nb C Nb C Nb C Nb C Nb C Nb C Nb C Nb C Nb C Nb C Nb C Nb C Nb C Nb C Nb C Nb C Nb C Nb C Nb C Nb C Nb C Nb C Nb C", "substrate_atoms": 96, "positions_from_the_learned_potential_A": [[0.01, 6.28, 7.25], [2.49, 3.9, 7.44], [1.21, 2.5, 8.18], [3.81, 5.09, 8.37], [-2.33, 6.63, 9.05], [0.1, 3.77, 9.29], [0.1, 1.25, 9.84], [2.78, 4.21, 10.18], [-1.21, 7.57, 10.79], [1.19, 5.07, 11.09], [-2.87, 6.83, 11.68], [-0.18, 8.85, 12.11], [-0.2, 6.32, 12.41], [2.17, 4.34, 12.89], [1.16, 2.52, 13.41], [3.87, 5.05, 13.75], [-2.18, 6.87, 14.27], [0.2, 3.78, 14.8], [0.19, 1.25, 14.97], [2.89, 4.36, 15.51], [-1.18, 7.57, 16.04], [1.18, 5.04, 16.37], [-2.9, 6.89, 16.9], [-0.2, 8.84, 17.44], [-0.21, 6.31, 17.61], [2.17, 4.34, 18.14], [1.16, 2.52, 18.66], [3.87, 5.05, 19.0], [-2.18, 6.87, 19.52], [0.2, 3.78, 20.04], [0.19, 1.25, 20.21], [2.9, 4.36, 20.76], [-1.18, 7.57, 21.29], [1.18, 5.04, 21.62], [-2.9, 6.89, 22.15], [-0.17, 8.86, 22.64], [-0.26, 6.34, 22.89], [2.21, 4.28, 23.53], [1.14, 2.52, 23.91], [3.96, 5.08, 24.13], [-2.37, 6.73, 25.03], [0.11, 3.79, 25.31], [0.16, 1.24, 25.44], [2.81, 3.67, 27.23], [-0.26, 7.83, 26.99], [0.99, 4.77, 27.05], [-1.09, 5.94, 27.5], [-4.37, 4.58, 27.55], [0.01, 1.22, 7.25], [-2.55, 3.9, 7.44], [1.21, 7.56, 8.18], [-1.23, 5.09, 8.37], [2.71, 6.63, 9.05], [0.1, 8.83, 9.29], [0.1, 6.31, 9.84], [-2.26, 4.21, 10.18], [-1.21, 2.51, 10.79], [-3.85, 5.07, 11.09], [2.17, 6.83, 11.68], [-0.18, 3.79, 12.11], [-0.2, 1.26, 12.41], [-2.87, 4.34, 12.89], [1.16, 7.58, 13.41], [-1.17, 5.05, 13.75], [2.86, 6.87, 14.27], [0.2, 8.84, 14.8], [0.19, 6.31, 14.97], [-2.15, 4.36, 15.51], [-1.18, 2.51, 16.04], [-3.86, 5.04, 16.37], [2.14, 6.89, 16.9], [-0.2, 3.78, 17.44], [-0.21, 1.25, 17.61], [-2.87, 4.34, 18.14], [1.16, 7.58, 18.66], [-1.17, 5.05, 19.0], [2.86, 6.87, 19.52], [0.2, 8.84, 20.04], [0.19, 6.31, 20.21], [-2.14, 4.36, 20.76], [-1.18, 2.51, 21.29], [-3.86, 5.04, 21.62], [2.14, 6.89, 22.15], [-0.17, 3.8, 22.71], [-0.2, 1.27, 22.82], [-2.86, 4.32, 23.42], [1.11, 7.57, 23.9], [-1.19, 5.09, 24.31], [2.81, 6.72, 24.77], [-0.14, 8.72, 25.16], [0.32, 6.28, 25.48], [-2.3, 4.24, 25.99], [-1.47, 2.5, 26.45], [-3.24, 6.09, 26.88], [1.85, 6.72, 27.42], [0.27, 2.69, 27.53], [-3.14, 6.71, 40.54], [2.91, 3.67, 40.75], [2.91, 3.67, 38.42], [-3.14, 6.71, 38.48], [-3.13, 6.71, 36.23], [2.91, 3.67, 36.23], [2.9, 3.67, 33.91], [-3.14, 6.71, 33.99], [-3.13, 6.67, 31.73], [2.9, 3.67, 31.72], [2.91, 3.73, 29.58], [-3.13, 6.67, 29.43], [3.92, 5.7, 40.54], [-0.11, 2.66, 40.75], [-0.11, 2.66, 38.42], [3.92, 5.69, 38.48], [3.92, 5.7, 36.23], [-0.11, 2.66, 36.23], [-0.11, 2.67, 33.95], [3.91, 5.69, 34.02], [3.91, 5.72, 31.79], [-0.09, 2.66, 31.77], [-0.12, 2.61, 29.63], [3.91, 5.71, 29.5], [-2.13, 3.67, 40.54], [-1.12, 5.69, 40.75], [-1.12, 5.69, 38.42], [-2.13, 3.67, 38.48], [-2.13, 3.67, 36.23], [-1.12, 5.7, 36.23], [-1.12, 5.71, 33.95], [-2.13, 3.67, 34.01], [-2.11, 3.67, 31.76], [-1.12, 5.7, 31.77], [-1.16, 5.67, 29.6], [-2.1, 3.67, 29.44], [-0.11, 7.72, 40.54], [-4.14, 4.68, 40.75], [-4.14, 4.68, 38.42], [-0.11, 7.72, 38.48], [-0.11, 7.72, 36.23], [-4.14, 4.68, 36.23], [-4.15, 4.69, 33.95], [-0.12, 7.72, 33.99], [-0.11, 7.71, 31.71], [-4.16, 4.67, 31.78], [-4.16, 4.67, 29.63], [-0.14, 7.74, 29.46], [0.9, 4.68, 40.54], [1.9, 6.7, 40.75], [1.9, 6.71, 38.42], [0.9, 4.68, 38.48], [0.9, 4.68, 36.23], [1.91, 6.71, 36.23], [1.89, 6.7, 33.94], [0.89, 4.68, 33.97], [0.87, 4.7, 31.67], [1.9, 6.72, 31.76], [1.97, 6.78, 29.6], [0.91, 4.72, 29.39]], "relaxed_positions_A": [[0.01, 6.28, 7.25], [2.49, 3.9, 7.44], [1.21, 2.5, 8.18], [3.81, 5.09, 8.37], [-2.33, 6.63, 9.05], [0.1, 3.77, 9.29], [0.1, 1.25, 9.84], [2.78, 4.21, 10.18], [-1.21, 7.57, 10.79], [1.19, 5.07, 11.09], [-2.87, 6.83, 11.68], [-0.18, 8.85, 12.11], [-0.2, 6.32, 12.41], [2.17, 4.34, 12.89], [1.16, 2.52, 13.41], [3.87, 5.05, 13.75], [-2.18, 6.87, 14.27], [0.2, 3.78, 14.8], [0.19, 1.25, 14.97], [2.89, 4.36, 15.51], [-1.18, 7.57, 16.04], [1.18, 5.04, 16.37], [-2.9, 6.89, 16.9], [-0.2, 8.84, 17.44], [-0.21, 6.31, 17.61], [2.17, 4.34, 18.14], [1.16, 2.52, 18.66], [3.87, 5.05, 19.0], [-2.18, 6.87, 19.52], [0.2, 3.78, 20.04], [0.19, 1.25, 20.21], [2.9, 4.36, 20.76], [-1.18, 7.57, 21.29], [1.18, 5.04, 21.62], [-2.9, 6.89, 22.15], [-0.19, 8.86, 22.62], [-0.26, 6.33, 22.87], [2.19, 4.29, 23.5], [1.12, 2.52, 23.93], [3.94, 5.09, 24.13], [-2.38, 6.75, 25.02], [0.09, 3.78, 25.29], [0.14, 1.24, 25.44], [2.82, 3.67, 27.19], [-0.28, 7.84, 26.99], [0.99, 4.76, 27.07], [-1.08, 5.94, 27.47], [-4.37, 4.58, 27.52], [0.01, 1.22, 7.25], [-2.55, 3.9, 7.44], [1.21, 7.56, 8.18], [-1.23, 5.09, 8.37], [2.71, 6.63, 9.05], [0.1, 8.83, 9.29], [0.1, 6.31, 9.84], [-2.26, 4.21, 10.18], [-1.21, 2.51, 10.79], [-3.85, 5.07, 11.09], [2.17, 6.83, 11.68], [-0.18, 3.79, 12.11], [-0.2, 1.26, 12.41], [-2.87, 4.34, 12.89], [1.16, 7.58, 13.41], [-1.17, 5.05, 13.75], [2.86, 6.87, 14.27], [0.2, 8.84, 14.8], [0.19, 6.31, 14.97], [-2.15, 4.36, 15.51], [-1.18, 2.51, 16.04], [-3.86, 5.04, 16.37], [2.14, 6.89, 16.9], [-0.2, 3.78, 17.44], [-0.21, 1.25, 17.61], [-2.87, 4.34, 18.14], [1.16, 7.58, 18.66], [-1.17, 5.05, 19.0], [2.86, 6.87, 19.52], [0.2, 8.84, 20.04], [0.19, 6.31, 20.21], [-2.14, 4.36, 20.76], [-1.18, 2.51, 21.29], [-3.86, 5.04, 21.62], [2.14, 6.89, 22.15], [-0.18, 3.79, 22.68], [-0.2, 1.27, 22.81], [-2.88, 4.34, 23.4], [1.09, 7.57, 23.92], [-1.21, 5.11, 24.34], [2.8, 6.74, 24.76], [-0.15, 8.73, 25.14], [0.31, 6.29, 25.44], [-2.32, 4.24, 25.98], [-1.49, 2.5, 26.46], [-3.25, 6.09, 26.9], [1.82, 6.71, 27.39], [0.26, 2.69, 27.51], [-3.14, 6.7, 40.49], [2.91, 3.66, 40.7], [2.91, 3.66, 38.38], [-3.14, 6.7, 38.44], [-3.14, 6.7, 36.19], [2.91, 3.66, 36.19], [2.91, 3.66, 33.93], [-3.13, 6.7, 33.97], [-3.14, 6.66, 31.73], [2.9, 3.66, 31.72], [2.9, 3.72, 29.58], [-3.13, 6.67, 29.44], [3.92, 5.69, 40.49], [-0.12, 2.65, 40.7], [-0.11, 2.65, 38.38], [3.92, 5.69, 38.44], [3.92, 5.69, 36.19], [-0.11, 2.65, 36.19], [-0.11, 2.65, 33.94], [3.92, 5.69, 33.98], [3.91, 5.7, 31.76], [-0.1, 2.65, 31.75], [-0.13, 2.6, 29.6], [3.9, 5.7, 29.53], [-2.13, 3.66, 40.49], [-1.12, 5.69, 40.7], [-1.12, 5.69, 38.38], [-2.13, 3.66, 38.44], [-2.13, 3.66, 36.19], [-1.12, 5.69, 36.19], [-1.12, 5.69, 33.95], [-2.13, 3.66, 33.98], [-2.12, 3.65, 31.74], [-1.12, 5.69, 31.73], [-1.15, 5.64, 29.55], [-2.11, 3.66, 29.43], [-0.11, 7.71, 40.49], [-4.15, 4.67, 40.7], [-4.15, 4.68, 38.38], [-0.11, 7.71, 38.44], [-0.11, 7.71, 36.19], [-4.14, 4.68, 36.19], [-4.14, 4.68, 33.94], [-0.12, 7.71, 33.97], [-0.12, 7.74, 31.72], [-4.15, 4.67, 31.76], [-4.15, 4.66, 29.61], [-0.14, 7.73, 29.47], [0.89, 4.68, 40.49], [1.9, 6.7, 40.7], [1.9, 6.7, 38.38], [0.89, 4.67, 38.44], [0.9, 4.68, 36.19], [1.9, 6.7, 36.19], [1.89, 6.71, 33.94], [0.89, 4.68, 33.96], [0.89, 4.69, 31.71], [1.89, 6.7, 31.74], [1.95, 6.77, 29.58], [0.91, 4.7, 29.39]], "largest_force_eV_per_A": 0.052}, "notes_on_the_results": {"known_limit": "Against measurements of liquid metals on crystals with a gap, this method's works of separation did worse than predicting no change. They are those of ideal, clean faces, and can be many times the measured ones, above all on diamond, SiC and nitrides. ", "warnings": ["HfZrO₄'s bare levels, and so the dipole, are those of its partly filled plane, and may be far from a real surface's. So may the line-up, where the crystals hardly bond.", "The joined cell has rearranged, moving an atom of O in HfZrO₄ by 2.1 Å, and another search could end elsewhere."]}, "run_times": ["structure search with the learned potential PET-MAD and D3 (156 atoms): 260 s on 16 vCPUs (Intel Xeon).", "r²SCAN+rVV10 potentials and edges of a bulk crystal in our DFT code (12 atoms): 9 s on 16 vCPUs (AMD EPYC).", "HSE06 band edges of a bulk crystal in our DFT code (12 atoms): 15 s on 16 vCPUs (Intel Xeon).", "r²SCAN+rVV10 relaxation of a slab in our DFT code, 5 runs (60 to 156 atoms): 57 to 436 s each on 16 vCPUs (AMD EPYC).", "r²SCAN+rVV10 single point of a slab in our DFT code, 2 runs (156 atoms): 232 to 409 s each on 60 vCPUs (Intel Xeon).", "r²SCAN+rVV10 single point of a slab in our DFT code, 3 runs (60 to 96 atoms): 70 to 251 s each on 16 vCPUs (AMD EPYC, Intel Xeon)."]}